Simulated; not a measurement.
{"series": "Thermal ALD from RuO4 and HCOOH", "what_changes": "the film or its face", "about": "These values are gathered from the members' own records, and the series may have further members that aren't given here. A pair of members is compared in the methods that have both. The methods disagree on it if two put it in opposite orders, each by more than any stated margin, and it's otherwise too close to tell if one is within that margin. Signs are counted likewise. A percentage is null where the mean size is within the margin. Agreement between methods doesn't show that they're right.", "quantities": [{"quantity": "the lowest temperature at which the film grows, limited or not, in K", "methods_and_checks": ["Our own mean-field simulations of thermal ALD on one face of the film, every 25 °C from 50 to 650 °C, with rate constants from plane-wave DFT: rev-vdW-DF2's structures and vibrations, and each functional's single points. Doses are 10 Pa of the precursor for 2 s and 100 Pa of each co-reactant for 10 s. optB88-vdW is close kin to rev-vdW-DF2, and RPBE has no dispersion, which can give a molecule a false barrier to landing. The model has only the film's own surface and buries free carbon only where a quantity says so, so it can miss the decomposition that ends a real window. It assumes that by-products never return, so that an uphill cycle can run, that a dose of Si or B limits itself, and that just one layer of a compound film can react in a cycle, and mixes freely. It also assumes that H and a co-reactant's own species don't crowd the precursor's, though in DFT's layers they do. Many windows rest on that, so a note gives rev-vdW-DF2's value with shared crowding where it differs. Each cycle has its own list of steps, whose choice can change a carbon-bearing precursor's growth hundreds of times, and decide whether there is any. A full layer can jam, since a step's products need their whole size in it, which can give a false lack of growth. Growth can be very sensitive to those sizes: making one residue 7% smaller cut one cycle's a hundredfold, and giving fragments that differ only in H their own sizes, in place of one, moved some onsets by over 200 K, in several functionals alike. Growth counts as the film's where it's near its composition, the precursor doesn't go on depositing with its residues, and no one foreign solid stays favoured, with over one atom a nm² of its foreign elements on the face, through all the doses (in unlimited growth, the precursor's) of the last cycle, or of most of the last ones where they swing. One usually is after some dose, so a real film may be impure. Growth doesn't count as self-limited where a longer dose of the precursor, or of a co-reactant with Al or Zn, was found to raise the deposit steeply, to several layers. All four functionals put every checked deposition from a halide, a carbonyl or RuO4 too far uphill, by about half of its enthalpy's mean size, so a lack of growth, or etching, may be false even where they agree. This model missed our pass mark against published processes (70% of each outcome right, and temperatures within 50 K, better than guessing their median and 75% in order). So did an earlier version, whose cases guided its changes. It ran at its own doses, on flat faces, and is fitted to no case, but wasn't built blind to any. Growth counted, self-limited or not, at any temperature that the paper tried, unless one foreign solid stayed favoured. The figures are rev-vdW-DF2's. Its new cases are too few for a pass. Of 6 processes that grew the metal, it grew it in 3, but all of those are just old cases with one more dose. In 6 that grew an oxide or a nitride, it grew no metal, but nothing else either. For 7 precursors, its temperatures of decomposition were a mean 219 K from the published ones (42% of the absolute temperature; +162 K with its sign), or 120 K (23%; +40 K) if their carbon can become graphite, against 85 K for guessing their median. Many of the published ones are only upper bounds, and one is disputed. On the old cases, which are no test of the changes, it grew the metal in 19 of the 24 that did (RPBE in 4, and rev-vdW-DF2 in 2 if every adsorbate crowds every other), and wrongly in 3 of the 11 that didn't. It was off by 78 K (16%; +58 K) in 18 lowest reported temperatures of growth, against 47 K for guessing, and by 267 K (50%; +255 K) in 8 of decomposition, or 126 K (24%; +37 K) with graphite, against 86 K. Temperatures outside 50 to 650 °C count as those ends, and without graphite 9 of the 15 precursors didn't decompose below 650 °C. Most of the processes that grew the metal burn the ligands of Ru, Rh or Ir, and none confirms the model's growth from a chloride, or of a silicide or an aluminide. The model also missed our pass mark on published processes for Co, Cu, Ni, Pt, W and four nitrides, with no silicide or aluminide among them. They were listed beforehand, but the model was then changed after runs on closely related cycles, and a few weren't calculated. In rev-vdW-DF2 it grew the metal in 13 of 15 that did (7 if every adsorbate crowds every other, and 4 in RPBE), though two of those were only a Cu precursor's own decomposition. The count stayed at 13 until more of nitrogen's steps were added, which made it 14, but that came after these results had been seen, so the gain is no test. It grew the metal in just 2 of 12 more that had been set aside as poorer tests. It grew a conducting nitride in 2 of 10 that did, and only from 450 °C. Of 28 that gave an oxide, another nitride or nothing, it wrongly grew the conductor in 11 (4 with that crowding), and nothing in 14. With O₂ or O₃ as the only co-reactant, all 12 processes of Co, Cu, Ni and W really gave oxides, but it gave the metal in 7. It was off by a mean 122 K (23% of the absolute temperature; +89 K with its sign) in 11 lowest reported temperatures of growth, most of all on the nitrides, against 79 K for guessing their median. In 11 temperatures of decomposition, many only bounds and none on Cu or Ni, it was off by 264 K (51%; +264 K), or 135 K (26%; +84 K) with graphite, against 66 K. Those figures count as 650 °C the 2 that didn't grow below that, and the 7 that didn't decompose (1 with graphite)."], "members": [{"member": "Ru(0001)", "note": "None up to 923 K in RPBE. At 325 °C rev-vdW-DF2 favours solid RuO2 after RuO4, by 0.19 eV an atom. The model keeps such atoms on top, for another dose to remove, so a real film may be less pure, or that solid. RuO3 leaves as fast as its vapour pressure in the model allows at 425 to 650 °C in rev-vdW-DF2; 625 to 650 °C in r²SCAN+rVV10; 450 to 650 °C in optB88-vdW. That rate is an upper bound, and the pressure can be several powers of ten off, so any etching, onset or end of growth there is unsure. Up to 400 °C the film is etched as RuO3 in only some functionals (375 to 400 °C in RPBE), so that may be their error. At 375 °C that gas's vapour pressure is about 1e-7 Pa in rev-vdW-DF2, 1e-12 Pa in r²SCAN+rVV10, 1e-7 Pa in optB88-vdW and 1e4 Pa in RPBE.", "rev-vdW-DF2": 498.0, "r²SCAN+rVV10": 573.0, "optB88-vdW": 448.0}, {"member": "Ru(10-11)", "note": "None up to 923 K in RPBE. In RPBE it may lie at a temperature above 673 K whose equations couldn't be integrated. With shared crowding, 598 K. At 325 °C rev-vdW-DF2 favours solid RuO2 after RuO4, by 0.39 eV an atom. The model keeps such atoms on top, for another dose to remove, so a real film may be less pure, or that solid. RuO3 leaves as fast as its vapour pressure in the model allows at 425 to 650 °C in rev-vdW-DF2; 625 to 650 °C in r²SCAN+rVV10; 450 to 650 °C in optB88-vdW. That rate is an upper bound, and the pressure can be several powers of ten off, so any etching, onset or end of growth there is unsure. Up to 400 °C the film is etched as RuO3 in only some functionals (300 to 400 °C in RPBE), so that may be their error. At 300 °C that gas's vapour pressure is about 1e-9 Pa in rev-vdW-DF2, 1e-15 Pa in r²SCAN+rVV10, 1e-10 Pa in optB88-vdW and 1e3 Pa in RPBE. In rev-vdW-DF2 at 50 to 225 °C the cycles leave over 1.5 units of adsorbed oxide on each nm². It's crowded by its footprint, a rough rule on which the growth can depend strongly.", "rev-vdW-DF2": 523.0, "r²SCAN+rVV10": 698.0, "optB88-vdW": 523.0}, {"member": "Ru(10-15)", "note": "None up to 923 K in rev-vdW-DF2, r²SCAN+rVV10, optB88-vdW and RPBE. In the model all sites are alike, and each fragment and top has the best place that was found, so on this face every site can act as the step's edge, and the terraces have no paths of their own. RuO3 leaves as fast as its vapour pressure in the model allows at 425 to 650 °C in rev-vdW-DF2; 625 to 650 °C in r²SCAN+rVV10; 450 to 650 °C in optB88-vdW. That rate is an upper bound, and the pressure can be several powers of ten off, so any etching, onset or end of growth there is unsure. Up to 400 °C the film is etched as RuO3 in only some functionals (225 to 400 °C in RPBE), so that may be their error. At 225 °C that gas's vapour pressure is about 1e-12 Pa in rev-vdW-DF2, 1e-19 Pa in r²SCAN+rVV10, 1e-13 Pa in optB88-vdW and 1e2 Pa in RPBE. In rev-vdW-DF2 at 50 to 650 °C the cycles leave over 1.5 units of adsorbed oxide on each nm². It's crowded by its footprint, a rough rule on which the growth can depend strongly."}], "agreement": {"margin": 25.0, "all methods": {"on_each_member's_sign": {"agree": 2, "disagree": 0}, "on_each_pair's_order": {"agree": 0, "disagree": 0, "too_close_to_tell": 1}}, "r²SCAN+rVV10 against rev-vdW-DF2": {"on_each_member's_sign": {"agree": 2, "disagree": 0}, "on_each_pair's_order": {"agree": 0, "disagree": 0, "too_close_to_tell": 1}, "mean_difference": 125.0, "mean_absolute_difference_as_percent_of_the_mean_size": 24.5, "mean_absolute_difference_in_changes_between_members_as_percent_of_their_mean_size": null}, "optB88-vdW against rev-vdW-DF2": {"on_each_member's_sign": {"agree": 2, "disagree": 0}, "on_each_pair's_order": {"agree": 0, "disagree": 0, "too_close_to_tell": 1}, "mean_difference": -25.0, "mean_absolute_difference_as_percent_of_the_mean_size": 4.9, "mean_absolute_difference_in_changes_between_members_as_percent_of_their_mean_size": null}}}, {"quantity": "the lowest temperature at which the precursor by itself goes on depositing its metal, or a carbide, nitride, oxide or phosphide of it, in K", "methods_and_checks": ["Our own mean-field simulations of thermal ALD on one face of the film, every 25 °C from 50 to 650 °C, with rate constants from plane-wave DFT: rev-vdW-DF2's structures and vibrations, and each functional's single points. Doses are 10 Pa of the precursor for 2 s and 100 Pa of each co-reactant for 10 s. optB88-vdW is close kin to rev-vdW-DF2, and RPBE has no dispersion, which can give a molecule a false barrier to landing. The model has only the film's own surface and buries free carbon only where a quantity says so, so it can miss the decomposition that ends a real window. It assumes that by-products never return, so that an uphill cycle can run, that a dose of Si or B limits itself, and that just one layer of a compound film can react in a cycle, and mixes freely. It also assumes that H and a co-reactant's own species don't crowd the precursor's, though in DFT's layers they do. Many windows rest on that, so a note gives rev-vdW-DF2's value with shared crowding where it differs. Each cycle has its own list of steps, whose choice can change a carbon-bearing precursor's growth hundreds of times, and decide whether there is any. A full layer can jam, since a step's products need their whole size in it, which can give a false lack of growth. Growth can be very sensitive to those sizes: making one residue 7% smaller cut one cycle's a hundredfold, and giving fragments that differ only in H their own sizes, in place of one, moved some onsets by over 200 K, in several functionals alike. Growth counts as the film's where it's near its composition, the precursor doesn't go on depositing with its residues, and no one foreign solid stays favoured, with over one atom a nm² of its foreign elements on the face, through all the doses (in unlimited growth, the precursor's) of the last cycle, or of most of the last ones where they swing. One usually is after some dose, so a real film may be impure. Growth doesn't count as self-limited where a longer dose of the precursor, or of a co-reactant with Al or Zn, was found to raise the deposit steeply, to several layers. All four functionals put every checked deposition from a halide, a carbonyl or RuO4 too far uphill, by about half of its enthalpy's mean size, so a lack of growth, or etching, may be false even where they agree. This model missed our pass mark against published processes (70% of each outcome right, and temperatures within 50 K, better than guessing their median and 75% in order). So did an earlier version, whose cases guided its changes. It ran at its own doses, on flat faces, and is fitted to no case, but wasn't built blind to any. Growth counted, self-limited or not, at any temperature that the paper tried, unless one foreign solid stayed favoured. The figures are rev-vdW-DF2's. Its new cases are too few for a pass. Of 6 processes that grew the metal, it grew it in 3, but all of those are just old cases with one more dose. In 6 that grew an oxide or a nitride, it grew no metal, but nothing else either. For 7 precursors, its temperatures of decomposition were a mean 219 K from the published ones (42% of the absolute temperature; +162 K with its sign), or 120 K (23%; +40 K) if their carbon can become graphite, against 85 K for guessing their median. Many of the published ones are only upper bounds, and one is disputed. On the old cases, which are no test of the changes, it grew the metal in 19 of the 24 that did (RPBE in 4, and rev-vdW-DF2 in 2 if every adsorbate crowds every other), and wrongly in 3 of the 11 that didn't. It was off by 78 K (16%; +58 K) in 18 lowest reported temperatures of growth, against 47 K for guessing, and by 267 K (50%; +255 K) in 8 of decomposition, or 126 K (24%; +37 K) with graphite, against 86 K. Temperatures outside 50 to 650 °C count as those ends, and without graphite 9 of the 15 precursors didn't decompose below 650 °C. Most of the processes that grew the metal burn the ligands of Ru, Rh or Ir, and none confirms the model's growth from a chloride, or of a silicide or an aluminide. The model also missed our pass mark on published processes for Co, Cu, Ni, Pt, W and four nitrides, with no silicide or aluminide among them. They were listed beforehand, but the model was then changed after runs on closely related cycles, and a few weren't calculated. In rev-vdW-DF2 it grew the metal in 13 of 15 that did (7 if every adsorbate crowds every other, and 4 in RPBE), though two of those were only a Cu precursor's own decomposition. The count stayed at 13 until more of nitrogen's steps were added, which made it 14, but that came after these results had been seen, so the gain is no test. It grew the metal in just 2 of 12 more that had been set aside as poorer tests. It grew a conducting nitride in 2 of 10 that did, and only from 450 °C. Of 28 that gave an oxide, another nitride or nothing, it wrongly grew the conductor in 11 (4 with that crowding), and nothing in 14. With O₂ or O₃ as the only co-reactant, all 12 processes of Co, Cu, Ni and W really gave oxides, but it gave the metal in 7. It was off by a mean 122 K (23% of the absolute temperature; +89 K with its sign) in 11 lowest reported temperatures of growth, most of all on the nitrides, against 79 K for guessing their median. In 11 temperatures of decomposition, many only bounds and none on Cu or Ni, it was off by 264 K (51%; +264 K), or 135 K (26%; +84 K) with graphite, against 66 K. Those figures count as 650 °C the 2 that didn't grow below that, and the 7 that didn't decompose (1 with graphite)."], "members": [{"member": "Ru(0001)", "note": "None up to 923 K in rev-vdW-DF2 and RPBE. RuO3 leaves as fast as its vapour pressure in the model allows at 425 to 650 °C in rev-vdW-DF2; 625 to 650 °C in r²SCAN+rVV10; 450 to 650 °C in optB88-vdW. That rate is an upper bound, and the pressure can be several powers of ten off, so any etching, onset or end of growth there is unsure.", "r²SCAN+rVV10": 823.0, "optB88-vdW": 898.0}, {"member": "Ru(10-11)", "note": "None up to 923 K in RPBE. In RPBE it may lie at a temperature above 673 K whose equations couldn't be integrated. RuO3 leaves as fast as its vapour pressure in the model allows at 425 to 650 °C in rev-vdW-DF2; 625 to 650 °C in r²SCAN+rVV10; 450 to 650 °C in optB88-vdW. That rate is an upper bound, and the pressure can be several powers of ten off, so any etching, onset or end of growth there is unsure. In rev-vdW-DF2 at 50 to 225 °C the cycles leave over 1.5 units of adsorbed oxide on each nm². It's crowded by its footprint, a rough rule on which the growth can depend strongly.", "rev-vdW-DF2": 673.0, "r²SCAN+rVV10": 698.0, "optB88-vdW": 673.0}, {"member": "Ru(10-15)", "note": "None up to 923 K in RPBE. In the model all sites are alike, and each fragment and top has the best place that was found, so on this face every site can act as the step's edge, and the terraces have no paths of their own. RuO3 leaves as fast as its vapour pressure in the model allows at 425 to 650 °C in rev-vdW-DF2; 625 to 650 °C in r²SCAN+rVV10; 450 to 650 °C in optB88-vdW. That rate is an upper bound, and the pressure can be several powers of ten off, so any etching, onset or end of growth there is unsure. In rev-vdW-DF2 at 50 to 650 °C the cycles leave over 1.5 units of adsorbed oxide on each nm². It's crowded by its footprint, a rough rule on which the growth can depend strongly.", "rev-vdW-DF2": 648.0, "r²SCAN+rVV10": 698.0, "optB88-vdW": 648.0}], "agreement": {"margin": 25.0, "all methods": {"on_each_member's_sign": {"agree": 3, "disagree": 0}, "on_each_pair's_order": {"agree": 2, "disagree": 0, "too_close_to_tell": 1}}, "optB88-vdW against r²SCAN+rVV10": {"on_each_member's_sign": {"agree": 3, "disagree": 0}, "on_each_pair's_order": {"agree": 2, "disagree": 0, "too_close_to_tell": 1}, "mean_difference": 0.0, "mean_absolute_difference_as_percent_of_the_mean_size": 6.8, "mean_absolute_difference_in_changes_between_members_as_percent_of_their_mean_size": 100.0}, "rev-vdW-DF2 against r²SCAN+rVV10": {"on_each_member's_sign": {"agree": 2, "disagree": 0}, "on_each_pair's_order": {"agree": 0, "disagree": 0, "too_close_to_tell": 1}, "mean_difference": -37.5, "mean_absolute_difference_as_percent_of_the_mean_size": 5.4, "mean_absolute_difference_in_changes_between_members_as_percent_of_their_mean_size": null}}}, {"quantity": "the width of the film's window of self-limited growth up to 400 °C, in K (25 for each temperature in it)", "methods_and_checks": ["Our own mean-field simulations of thermal ALD on one face of the film, every 25 °C from 50 to 650 °C, with rate constants from plane-wave DFT: rev-vdW-DF2's structures and vibrations, and each functional's single points. Doses are 10 Pa of the precursor for 2 s and 100 Pa of each co-reactant for 10 s. optB88-vdW is close kin to rev-vdW-DF2, and RPBE has no dispersion, which can give a molecule a false barrier to landing. The model has only the film's own surface and buries free carbon only where a quantity says so, so it can miss the decomposition that ends a real window. It assumes that by-products never return, so that an uphill cycle can run, that a dose of Si or B limits itself, and that just one layer of a compound film can react in a cycle, and mixes freely. It also assumes that H and a co-reactant's own species don't crowd the precursor's, though in DFT's layers they do. Many windows rest on that, so a note gives rev-vdW-DF2's value with shared crowding where it differs. Each cycle has its own list of steps, whose choice can change a carbon-bearing precursor's growth hundreds of times, and decide whether there is any. A full layer can jam, since a step's products need their whole size in it, which can give a false lack of growth. Growth can be very sensitive to those sizes: making one residue 7% smaller cut one cycle's a hundredfold, and giving fragments that differ only in H their own sizes, in place of one, moved some onsets by over 200 K, in several functionals alike. Growth counts as the film's where it's near its composition, the precursor doesn't go on depositing with its residues, and no one foreign solid stays favoured, with over one atom a nm² of its foreign elements on the face, through all the doses (in unlimited growth, the precursor's) of the last cycle, or of most of the last ones where they swing. One usually is after some dose, so a real film may be impure. Growth doesn't count as self-limited where a longer dose of the precursor, or of a co-reactant with Al or Zn, was found to raise the deposit steeply, to several layers. All four functionals put every checked deposition from a halide, a carbonyl or RuO4 too far uphill, by about half of its enthalpy's mean size, so a lack of growth, or etching, may be false even where they agree. This model missed our pass mark against published processes (70% of each outcome right, and temperatures within 50 K, better than guessing their median and 75% in order). So did an earlier version, whose cases guided its changes. It ran at its own doses, on flat faces, and is fitted to no case, but wasn't built blind to any. Growth counted, self-limited or not, at any temperature that the paper tried, unless one foreign solid stayed favoured. The figures are rev-vdW-DF2's. Its new cases are too few for a pass. Of 6 processes that grew the metal, it grew it in 3, but all of those are just old cases with one more dose. In 6 that grew an oxide or a nitride, it grew no metal, but nothing else either. For 7 precursors, its temperatures of decomposition were a mean 219 K from the published ones (42% of the absolute temperature; +162 K with its sign), or 120 K (23%; +40 K) if their carbon can become graphite, against 85 K for guessing their median. Many of the published ones are only upper bounds, and one is disputed. On the old cases, which are no test of the changes, it grew the metal in 19 of the 24 that did (RPBE in 4, and rev-vdW-DF2 in 2 if every adsorbate crowds every other), and wrongly in 3 of the 11 that didn't. It was off by 78 K (16%; +58 K) in 18 lowest reported temperatures of growth, against 47 K for guessing, and by 267 K (50%; +255 K) in 8 of decomposition, or 126 K (24%; +37 K) with graphite, against 86 K. Temperatures outside 50 to 650 °C count as those ends, and without graphite 9 of the 15 precursors didn't decompose below 650 °C. Most of the processes that grew the metal burn the ligands of Ru, Rh or Ir, and none confirms the model's growth from a chloride, or of a silicide or an aluminide. The model also missed our pass mark on published processes for Co, Cu, Ni, Pt, W and four nitrides, with no silicide or aluminide among them. They were listed beforehand, but the model was then changed after runs on closely related cycles, and a few weren't calculated. In rev-vdW-DF2 it grew the metal in 13 of 15 that did (7 if every adsorbate crowds every other, and 4 in RPBE), though two of those were only a Cu precursor's own decomposition. The count stayed at 13 until more of nitrogen's steps were added, which made it 14, but that came after these results had been seen, so the gain is no test. It grew the metal in just 2 of 12 more that had been set aside as poorer tests. It grew a conducting nitride in 2 of 10 that did, and only from 450 °C. Of 28 that gave an oxide, another nitride or nothing, it wrongly grew the conductor in 11 (4 with that crowding), and nothing in 14. With O₂ or O₃ as the only co-reactant, all 12 processes of Co, Cu, Ni and W really gave oxides, but it gave the metal in 7. It was off by a mean 122 K (23% of the absolute temperature; +89 K with its sign) in 11 lowest reported temperatures of growth, most of all on the nitrides, against 79 K for guessing their median. In 11 temperatures of decomposition, many only bounds and none on Cu or Ni, it was off by 264 K (51%; +264 K), or 135 K (26%; +84 K) with graphite, against 66 K. Those figures count as 650 °C the 2 that didn't grow below that, and the 7 that didn't decompose (1 with graphite)."], "members": [{"member": "Ru(0001)", "note": "With shared crowding, 175 K. At 325 °C rev-vdW-DF2 favours solid RuO2 after RuO4, by 0.19 eV an atom. The model keeps such atoms on top, for another dose to remove, so a real film may be less pure, or that solid. RuO3 leaves as fast as its vapour pressure in the model allows at 425 to 650 °C in rev-vdW-DF2; 625 to 650 °C in r²SCAN+rVV10; 450 to 650 °C in optB88-vdW. That rate is an upper bound, and the pressure can be several powers of ten off, so any etching, onset or end of growth there is unsure. Up to 400 °C the film is etched as RuO3 in only some functionals (375 to 400 °C in RPBE), so that may be their error. At 375 °C that gas's vapour pressure is about 1e-7 Pa in rev-vdW-DF2, 1e-12 Pa in r²SCAN+rVV10, 1e-7 Pa in optB88-vdW and 1e4 Pa in RPBE.", "rev-vdW-DF2": 200.0, "r²SCAN+rVV10": 25.0, "optB88-vdW": 250.0, "RPBE": 0.0}, {"member": "Ru(10-11)", "note": "With shared crowding, 75 K. At 325 °C rev-vdW-DF2 favours solid RuO2 after RuO4, by 0.39 eV an atom. The model keeps such atoms on top, for another dose to remove, so a real film may be less pure, or that solid. RuO3 leaves as fast as its vapour pressure in the model allows at 425 to 650 °C in rev-vdW-DF2; 625 to 650 °C in r²SCAN+rVV10; 450 to 650 °C in optB88-vdW. That rate is an upper bound, and the pressure can be several powers of ten off, so any etching, onset or end of growth there is unsure. Up to 400 °C the film is etched as RuO3 in only some functionals (300 to 400 °C in RPBE), so that may be their error. At 300 °C that gas's vapour pressure is about 1e-9 Pa in rev-vdW-DF2, 1e-15 Pa in r²SCAN+rVV10, 1e-10 Pa in optB88-vdW and 1e3 Pa in RPBE. In rev-vdW-DF2 at 50 to 225 °C the cycles leave over 1.5 units of adsorbed oxide on each nm². It's crowded by its footprint, a rough rule on which the growth can depend strongly.", "rev-vdW-DF2": 150.0, "r²SCAN+rVV10": 0.0, "optB88-vdW": 175.0, "RPBE": 0.0}, {"member": "Ru(10-15)", "note": "In the model all sites are alike, and each fragment and top has the best place that was found, so on this face every site can act as the step's edge, and the terraces have no paths of their own. RuO3 leaves as fast as its vapour pressure in the model allows at 425 to 650 °C in rev-vdW-DF2; 625 to 650 °C in r²SCAN+rVV10; 450 to 650 °C in optB88-vdW. That rate is an upper bound, and the pressure can be several powers of ten off, so any etching, onset or end of growth there is unsure. Up to 400 °C the film is etched as RuO3 in only some functionals (225 to 400 °C in RPBE), so that may be their error. At 225 °C that gas's vapour pressure is about 1e-12 Pa in rev-vdW-DF2, 1e-19 Pa in r²SCAN+rVV10, 1e-13 Pa in optB88-vdW and 1e2 Pa in RPBE. In rev-vdW-DF2 at 50 to 650 °C the cycles leave over 1.5 units of adsorbed oxide on each nm². It's crowded by its footprint, a rough rule on which the growth can depend strongly.", "rev-vdW-DF2": 0.0, "r²SCAN+rVV10": 0.0, "optB88-vdW": 0.0, "RPBE": 0.0}], "agreement": {"margin": 25.0, "all methods but RPBE": {"on_each_member's_sign": {"agree": 0, "disagree": 0, "too_close_to_tell": 3}, "on_each_pair's_order": {"agree": 0, "disagree": 0, "too_close_to_tell": 3}}, "all methods": {"on_each_member's_sign": {"agree": 0, "disagree": 0, "too_close_to_tell": 3}, "on_each_pair's_order": {"agree": 0, "disagree": 0, "too_close_to_tell": 3}}, "r²SCAN+rVV10 against rev-vdW-DF2": {"on_each_member's_sign": {"agree": 0, "disagree": 0, "too_close_to_tell": 3}, "on_each_pair's_order": {"agree": 0, "disagree": 0, "too_close_to_tell": 3}, "mean_difference": -108.0, "mean_absolute_difference_as_percent_of_the_mean_size": 92.9, "mean_absolute_difference_in_changes_between_members_as_percent_of_their_mean_size": 87.5}, "optB88-vdW against rev-vdW-DF2": {"on_each_member's_sign": {"agree": 2, "disagree": 0, "too_close_to_tell": 1}, "on_each_pair's_order": {"agree": 3, "disagree": 0}, "mean_difference": 25.0, "mean_absolute_difference_as_percent_of_the_mean_size": 21.4, "mean_absolute_difference_in_changes_between_members_as_percent_of_their_mean_size": 25.0}, "RPBE against rev-vdW-DF2": {"on_each_member's_sign": {"agree": 0, "disagree": 0, "too_close_to_tell": 3}, "on_each_pair's_order": {"agree": 0, "disagree": 0, "too_close_to_tell": 3}, "mean_difference": -117.0, "mean_absolute_difference_as_percent_of_the_mean_size": 100.0, "mean_absolute_difference_in_changes_between_members_as_percent_of_their_mean_size": 100.0}}}]}